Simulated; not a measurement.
{"property": "energy of slip along a plane", "host": "AlN", "host_structure": "wurtzite", "slip": "slip by 1/3[1 -1 0 0] on (0 0 0 1), in the glide set", "condition": "10×10²⁰ free holes per cm³", "series": ["The slip by 1/3[1 -1 0 0] on (0 0 0 1), in the glide set in wurtzite AlN, by free carriers"], "definition": "It's the generalised stacking-fault energy: the excess over the perfect crystal, for each unit of area, as the crystal above a plane slips on that below. Its highest value is the unstable fault energy, and isn't a dislocation's Peierls barrier. On the straight path the atoms and the cell relax only along the normal. No atom relaxes along the vector, and the plane keeps its smallest cell, so a lower route may exist. Where the plane has unlike gaps between its layers of atoms, the curve is for one of them, which the structure shows. The carriers have a uniform background of opposite charge in place of dopants, in the neutral crystal's lattice. The smearing weakens their binding, and a deep level can draw only on the carriers of this short cell.", "method": "r²SCAN, with plane waves and PAW, in a leaning periodic cell of 16 atoms with no vacuum, and one slip plane in its 20 Å. The learned potential PET-MAD mapped 77 shifts, up to 0.6 Å to either side of the straight path, in the unstrained neutral crystal. It found no route over 4% lower, and r²SCAN's top fell by under 2% when it was shaken and freed sideways. The plane waves faded out smoothly about a cutoff of 510 eV, with Gaussian smearing of 0.1 eV, and energies are taken to zero width. It was relaxed on 12×12×1 k-points, and its energy is on 26×26×2. The DFT code's search for lower electronic states ran on each final structure, and included magnetic ones. HSE06, PBEsol and LDA repeated the highest points and the end as single points on r²SCAN's structures, at 480, 480 and 480 eV. The structures were scaled by 1.002 for PBEsol and 0.994 for LDA, which brings the pure host to that functional's own volume. HSE06 took the coarser mesh, and its energies add r²SCAN's change from that to the finer one. There is no spin–orbit coupling, and no vibration or temperature. Neighbours are listed out to 2.30 Å, or to 1.22 times the nearest one's distance if that is more.", "known_errors": "The energy of slip hasn't been checked against measurements. Cells half as long again moved six curves' tops by 0.3% on average. A search on a wider grid, with about four times the points, found no lower unbroken path for any of 20 curves drawn at random. The effect of strain or of carriers hasn't been checked against measurements.", "geometry_r2SCAN": {"vector_in_the_printed_cells_ang": [0.0, 1.794, 0.0], "its_length_ang": 1.794, "gap_between_the_atomic_planes_ang": 0.585}, "straight_path": {"highest_energy_mJ_per_m2": {"r2SCAN": 2143, "HSE06": 2096, "PBEsol": 2036, "LDA": 2155}, "agreement": "The methods agree on the sign. They span 119, or 6% of their mean size.", "its_share_of_the_vector": 0.5, "steepest_slope_r2SCAN_GPa": 37.47, "curve_r2SCAN": {"share_of_the_vector": [0.1, 0.2, 0.3, 0.4, 0.5, 0.6, 0.7, 0.8, 0.9, 1.0], "energy_mJ_per_m2": [353, 1002, 1595, 1993, 2143, 2031, 1674, 1126, 529, 211], "restoring_stress_GPa": [32.4, 36.69, 28.53, 15.59, 1.06, -13.42, -26.17, -34.01, -29.64, 0.0], "expansion_along_the_normal_ang": [0.06, 0.13, 0.2, 0.25, 0.27, 0.26, 0.23, 0.18, 0.12, 0.08], "shortest_distance_across_the_plane_ang": ["N–Al 1.82", "N–Al 1.79", "N–Al 1.77", "N–Al 1.76", "N–Al 1.76", "N–Al 1.76", "N–Al 1.77", "N–Al 1.79", "N–Al 1.83", "N–Al 1.90"]}, "at_the_highest_point_r2SCAN": {"on_the_coarser_mesh_mJ_per_m2": 2120, "nearest_inequivalent_atoms": [{"element": "N", "height_ang": -2.89, "neighbours_ang": "3 Al at 1.883, 1 Al at 1.907", "bader_charge_e": -2.48}, {"element": "Al", "height_ang": -2.32, "neighbours_ang": "3 N at 1.883, 1 N at 1.906", "bader_charge_e": 2.51}, {"element": "N", "height_ang": -0.41, "neighbours_ang": "2 Al at 1.758, 1 Al at 1.906", "bader_charge_e": -2.35}, {"element": "Al", "height_ang": 0.41, "neighbours_ang": "2 N at 1.758, 1 N at 1.865", "bader_charge_e": 2.47}, {"element": "N", "height_ang": 2.28, "neighbours_ang": "1 Al at 1.865, 3 Al at 1.905", "bader_charge_e": -2.5}, {"element": "Al", "height_ang": 2.92, "neighbours_ang": "1 N at 1.871, 3 N at 1.905", "bader_charge_e": 2.5}], "cell_ang": [[3.107, 0.0, 0.0], [1.554, 2.691, 0.0], [0.0, 0.897, 20.182]], "atoms_ang": ["Al 1.554 0.897 0.274", "N 1.554 0.897 2.167", "Al 3.107 1.794 2.764", "N 3.107 1.794 4.664", "Al 1.554 0.897 5.250", "N 1.554 0.897 7.157", "Al 3.107 1.794 7.731", "N 3.107 1.794 9.636", "Al 1.554 1.794 10.458", "N 1.554 1.794 12.323", "Al 3.107 2.691 12.963", "N 3.107 2.691 14.834", "Al 1.554 1.794 15.465", "N 1.554 1.794 17.343", "Al 3.107 2.691 17.963", "N 3.107 2.691 19.848"]}}, "energy_at_the_straight_path's_end_mJ_per_m2": {"r2SCAN": 211, "HSE06": 236, "PBEsol": 194, "LDA": 200}, "perfect_crystal_r2SCAN": {"space_group": "P6_3mc (186)", "unstrained_cell_to_which_the_indices_refer": {"a_ang": 3.107, "b_ang": 3.107, "c_ang": 4.979, "alpha": 90.0, "beta": 90.0, "gamma": 120.0}, "bulk_modulus_at_fixed_shape_and_sites_GPa": 211, "unstrained_gap_eV": 4.91, "atoms": [{"element": "Al", "neighbours_ang": "3 N at 1.887, 1 N at 1.904", "bader_charge_e": 2.5}, {"element": "N", "neighbours_ang": "3 Al at 1.887, 1 Al at 1.904", "bader_charge_e": -2.48}]}, "notes_on_the_results": {"doubts": ["In HSE06 the DFT code warned of excitonic_instability. That is a numerical caution on a cell with little or no gap, and not a finding."]}, "run_times": ["r²SCAN relaxation of the perfect crystal, in the DFT code (4 atoms): 10 s on 8 vCPUs (AMD EPYC).", "a search of paths of slip on the learned potential PET-MAD (12 atoms): 21 s on 16 vCPUs (AMD EPYC).", "r²SCAN single points of the perfect crystal, in the DFT code (16 atoms): 31 s on 8 vCPUs (Intel Xeon).", "r²SCAN relaxations and single points along a slip, in the DFT code, 2 runs (16 atoms): 230 to 1,312 s each on 16 vCPUs (Intel Xeon).", "HSE06 single points on r²SCAN's structures, in the DFT code (16 atoms): 388 s on 16 vCPUs (Intel Xeon).", "PBEsol search for the perfect crystal's volume, in the DFT code (4 atoms): 4 s on 8 vCPUs (AMD EPYC).", "PBEsol single points on r²SCAN's structures, in the DFT code (16 atoms): 57 s on 16 vCPUs (AMD EPYC).", "LDA search for the perfect crystal's volume, in the DFT code (4 atoms): 4 s on 8 vCPUs (AMD EPYC).", "LDA single points on r²SCAN's structures, in the DFT code (16 atoms): 92 s on 16 vCPUs (Intel Xeon)."]}